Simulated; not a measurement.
{"series": "Pairs of an interstitial C with a defect on a site of C in diamond, at the charge -1", "what_changes": "the partner", "about": "These values are gathered from the members' own records, and the series may have further members that aren't given here. A pair of members is compared in the methods that have both. The methods disagree on it if two put it in opposite orders, each by more than any stated margin, and it's otherwise too close to tell if one is within that margin. Signs are counted likewise. A percentage is null where the mean size is within the margin. Agreement between methods doesn't show that they're right.", "quantities": [{"quantity": "the relaxation volume with the Fermi level tied to the valence band's edge, in Å³", "methods_and_checks": ["Plane-wave PAW DFT, from supercells' stresses, with each method on its own lattice. Against measurements, and as a share of their mean size, HSE06 missed the volumes of 12 dopants in Si, Ge, GaAs and diamond by 20% on average, the pressure shifts of 16 levels in Si, Ge, GaAs and InP by 19%, and the traceless dipoles of 6 defects in Si and diamond by 26%, with every clear sign right. Most of those levels' shifts are largely the band's own. No other host was checked, and so no oxide or nitride."], "members": [{"member": "Al on a site of C", "HSE06": 20.4, "DD-r²SCAN": 20.6, "r²SCAN": 20.9}, {"member": "As on a site of C", "HSE06": 22.1, "DD-r²SCAN": 22.3, "r²SCAN": 22.8}, {"member": "B on a site of C", "HSE06": 12.4, "DD-r²SCAN": 12.5, "r²SCAN": 12.7}, {"member": "Ge on a site of C", "HSE06": 21.1, "DD-r²SCAN": 21.2, "r²SCAN": 21.6}, {"member": "Mg on a site of C", "HSE06": 19.2, "DD-r²SCAN": 19.3, "r²SCAN": 19.7}, {"member": "N on a site of C", "HSE06": 9.9, "DD-r²SCAN": 10.0, "r²SCAN": 10.3}, {"member": "Si on a site of C", "HSE06": 18.7, "DD-r²SCAN": 18.8, "r²SCAN": 19.2}, {"member": "Sn on a site of C", "HSE06": 28.3, "DD-r²SCAN": 28.6, "r²SCAN": 29.1}], "agreement": {"margin": 0.7, "all methods": {"on_each_member's_sign": {"agree": 8, "disagree": 0}, "on_each_pair's_order": {"agree": 26, "disagree": 0, "too_close_to_tell": 2}}, "DD-r²SCAN against HSE06": {"on_each_member's_sign": {"agree": 8, "disagree": 0}, "on_each_pair's_order": {"agree": 26, "disagree": 0, "too_close_to_tell": 2}, "mean_difference": 0.15, "mean_absolute_difference_as_percent_of_the_mean_size": 0.8, "mean_absolute_difference_in_changes_between_members_as_percent_of_their_mean_size": 1.2}, "r²SCAN against HSE06": {"on_each_member's_sign": {"agree": 8, "disagree": 0}, "on_each_pair's_order": {"agree": 26, "disagree": 0, "too_close_to_tell": 2}, "mean_difference": 0.525, "mean_absolute_difference_as_percent_of_the_mean_size": 2.8, "mean_absolute_difference_in_changes_between_members_as_percent_of_their_mean_size": 2.7}}}]}